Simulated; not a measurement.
{"series": "Paramagnetic defects on a site of N in cubic BN, at the charge 0", "what_changes": "what is there (a small v is a vacancy)", "about": "These values are gathered from the members' own records, and the series may have further members that aren't given here. A pair of members is compared in the methods that have both. The methods disagree on it if two put it in opposite orders, each by more than any stated margin, and it's otherwise too close to tell if one is within that margin. Signs are counted likewise. A percentage is null where the mean size is within the margin. Agreement between methods doesn't show that they're right.", "quantities": [{"quantity": "the principal hyperfine coupling of ¹¹B, for the shell and along the axis where it's largest in HSE06, in MHz", "methods_and_checks": ["These are calculated by DFT in VASP, in HSE06, a dielectric-dependent PBE0, r²SCAN and PBEsol, all at HSE06's static structure, with no spin–orbit coupling. Even in the hybrids, a small isotropic part can be off by tens of per cent or more for that reason, as each record's tests on radicals show. Each cell has one k-point. For the same spin density a coupling goes as 1/S. Against measured couplings, HSE06's median error in size was 7% for nuclei other than transition-metal guests' own, which passed our check, and 39% for those, which missed it: d³ and d⁵ ions were too small, and the d⁷ and d⁸ ions of Co, Ni and Cu too large."], "members": [{"member": "B_N, S = 1", "note": "another state is close", "HSE06": 75.4, "DD-PBE0": 74.7, "r²SCAN": 81.5, "PBEsol": 64.2}, {"member": "C_N, S = 1/2", "HSE06": 65.7, "DD-PBE0": 64.9, "r²SCAN": 65.8, "PBEsol": 48.5}, {"member": "O_N, S = 1/2", "note": "never the lowest charge; its spin is spread widely; perhaps not the lowest state", "HSE06": 9.09}, {"member": "v_N, S = 1/2", "HSE06": 141.0, "DD-PBE0": 141.0, "r²SCAN": 165.0, "PBEsol": 135.0}]}, {"quantity": "the principal hyperfine coupling of ¹⁴N, for the shell and along the axis where it's largest in HSE06, in MHz", "methods_and_checks": ["These are calculated by DFT in VASP, in HSE06, a dielectric-dependent PBE0, r²SCAN and PBEsol, all at HSE06's static structure, with no spin–orbit coupling. Even in the hybrids, a small isotropic part can be off by tens of per cent or more for that reason, as each record's tests on radicals show. Each cell has one k-point. For the same spin density a coupling goes as 1/S. Against measured couplings, HSE06's median error in size was 7% for nuclei other than transition-metal guests' own, which passed our check, and 39% for those, which missed it: d³ and d⁵ ions were too small, and the d⁷ and d⁸ ions of Co, Ni and Cu too large."], "members": [{"member": "B_N, S = 1", "note": "another state is close", "HSE06": 7.88, "DD-PBE0": 7.81, "r²SCAN": 8.93, "PBEsol": 7.08}, {"member": "C_N, S = 1/2", "HSE06": 13.1, "DD-PBE0": 13.0, "r²SCAN": 14.2, "PBEsol": 10.5}, {"member": "O_N, S = 1/2", "note": "never the lowest charge; its spin is spread widely; perhaps not the lowest state", "HSE06": 14.6}, {"member": "v_N, S = 1/2", "HSE06": 8.13, "DD-PBE0": 8.07, "r²SCAN": 9.01, "PBEsol": 7.38}]}]}